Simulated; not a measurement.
{"subject": "Segregation of Al to the Σ3 (110) twist boundary of Mo (bcc)", "series": ["Guests at the Σ3 (110) twist boundary of Mo (bcc), in which the guest changes", "Al at the grain boundaries of Mo (bcc), in which the boundary changes", "Al at the Σ3 (110) twist boundary of bcc metals, in which the host changes"], "method": "Plane-wave PAW r²SCAN, at a cutoff of 450 eV, with no spin–orbit coupling, zero-point energy or entropy. The periodic cell has 156 sites and one guest for every 0.84 nm² of the boundary, 9.5 Å from its images. Its size is fixed, and its second boundary, whose atoms are held, is 15.6 Å away. The learned potential PET-MAD proposed forms at the boundary from 27 starts. r²SCAN relaxed 7 of those forms, mostly the likeliest to be lowest. The perfect crystal, in a cell of 128 sites, was searched likewise. The starts had the guest both on sites and in holes, and an atom that it replaces goes to the perfect crystal. The boundary has more symmetry than the whole cell, so some of the forms that were relaxed may be near copies. Only the lowest of any that match is listed. A guest beside a vacancy wasn't tried, and a large one may lie lower there. Relaxations ran to 0.015 eV/Å, looser than the program's default, on 4 k-points with a Gaussian smearing of 0.25 eV. Each energy is a single point on 23 k-points, at a smearing of 0.15 eV, with a search for lower electronic states, extrapolated to no smearing. In those the program solves a few k-points and interpolates to the rest, which isn't its default, and the search's trials take a coarser mesh. The other cells' meshes are about as dense. The other methods are such single points on r²SCAN's lowest structures, scaled to their own volume of Mo: PBEsol (300 eV, lengths × 0.9932) and RPBE (300 eV, lengths × 1.008). Neighbours are an element's atoms up to 1.25 times as far as its nearest. A segregation energy is a form's energy less that of the guest's lowest form in the perfect crystal, so a negative one means that the boundary binds it. Whether the guest would dissolve or precipitate isn't tested.", "known_errors": "In our tests on 14 cases in metals, twice the area moved the lowest segregation energy by 0.04 eV on average (6% of the mean size, and at most 0.20 eV), and the change in the work of separation by 0.05 eV on average (5% of the mean size, and at most 0.39 eV). Harder searches on other potentials found a form over 0.05 eV lower, in the bulk or at the boundary, in none of 40 random cases, and on the faces in 1 of 40.", "lab_check": "This sort missed its lab check, of segregation energies in metals. Differences between guests' enthalpies in one metal were off by 0.43 eV, or 139% of their measured size. The median of three of our higher-energy boundaries stood for a polycrystal. Ours is the lowest site's energy at 0 K, while a measurement is made hot, and averages over many sites.", "clean_boundary": {"method": "r²SCAN", "crystal": "bcc", "sigma": 3, "disorientation_deg": 60.0, "energy_J_m2": 0.673, "excess_volume_A": 0.07, "work_of_separation_J_m2": 5.39, "roomiest_hole_radius_A": 1.93, "roomiest_hole_radius_in_the_bulk_A": 1.76, "repeat_in_coincidence_cells": 1, "found_by": "A search of 2,604 trials on interatomic potentials, ranked by the learned PET-MAD, varied the grains' slide, the boundary's number of atoms and its repeat, at the crystal's composition. r²SCAN relaxed the lowest candidates, and this is the lowest of those that ended soundly, or the simplest that ties with it."}, "in_the_perfect_crystal": [{"form": "in place of Mo", "r²SCAN": {"site_without_the_guest": {"neighbours": "14 Mo at a mean 2.91 Å", "Voronoi_volume_A3": 15.6}, "guest_to_neighbours_A": {"Mo": [2.76, 2.76, 2.76, 2.76, 2.76, 2.76, 2.76, 2.76, 3.11, 3.11, 3.11, 3.11, 3.11, 3.11]}, "guest_Voronoi_volume_A3": 15.9, "largest_move_of_the_host_A": 0.04, "guest_Bader_charge_e": 1.03}}], "at_the_boundary": [{"form": "in place of Mo, 1.2 Å from the plane", "r²SCAN": {"site_without_the_guest": {"neighbours": "13 Mo at a mean 2.89 Å", "Voronoi_volume_A3": 15.8}, "guest_to_neighbours_A": {"Mo": [2.7, 2.7, 2.72, 2.73, 2.74, 2.76, 2.81, 2.85, 3.02, 3.07, 3.11, 3.12, 3.12]}, "guest_Voronoi_volume_A3": 15.9, "largest_move_of_the_host_A": 0.09, "guest_Bader_charge_e": 1.02, "segregation_energy_eV": 0.02}}, {"form": "in place of Mo, 1.2 Å from the plane", "r²SCAN": {"site_without_the_guest": {"neighbours": "13 Mo at a mean 2.89 Å", "Voronoi_volume_A3": 15.8}, "guest_to_neighbours_A": {"Mo": [2.71, 2.71, 2.71, 2.72, 2.74, 2.76, 2.8, 2.82, 3.02, 3.1, 3.1, 3.13, 3.14]}, "guest_Voronoi_volume_A3": 15.9, "largest_move_of_the_host_A": 0.09, "guest_Bader_charge_e": 1.0, "segregation_energy_eV": 0.09}}, {"form": "in place of Mo, 3.4 Å from the plane (the tightest site)", "r²SCAN": {"site_without_the_guest": {"neighbours": "14 Mo at a mean 2.90 Å", "Voronoi_volume_A3": 15.5}, "guest_to_neighbours_A": {"Mo": [2.74, 2.75, 2.75, 2.75, 2.75, 2.76, 2.76, 2.76, 3.05, 3.06, 3.1, 3.1, 3.13, 3.13]}, "guest_Voronoi_volume_A3": 15.7, "largest_move_of_the_host_A": 0.07, "guest_Bader_charge_e": 1.08, "segregation_energy_eV": 0.12}}, {"form": "in place of Mo, 1.1 Å from the plane (the roomiest site)", "r²SCAN": {"site_without_the_guest": {"neighbours": "14 Mo at a mean 2.93 Å", "Voronoi_volume_A3": 16.1}, "guest_to_neighbours_A": {"Mo": [2.74, 2.74, 2.75, 2.76, 2.76, 2.78, 2.78, 2.81, 3.09, 3.09, 3.11, 3.16, 3.16, 3.26]}, "guest_Voronoi_volume_A3": 16.2, "largest_move_of_the_host_A": 0.09, "guest_Bader_charge_e": 1.03, "segregation_energy_eV": 0.14}}], "lowest_form": {"segregation_energy_eV": {"r²SCAN": 0.02, "PBEsol": 0.05, "RPBE": 0.03}, "agreement": "In r²SCAN, PBEsol and RPBE the value is within 0.05 eV of zero."}, "cohesion": {"method": "The cell is parted at the weakest cut that was found for the clean boundary (others may be as weak) by 13 Å of vacuum, with a dipole correction, and relaxed. The change in the work of separation is the guest's energy on the faces less that in its lowest form at the boundary (Rice and Wang's measure), so a positive one strengthens it and a negative one embrittles it. This is ideal brittle parting, with no plasticity, and it matters only as far as the guest gathers there. r²SCAN relaxed 1 of the potential's forms on the faces.", "lab_check": "This sort passed its lab check, of the sign of a guest's effect on cohesion in metals. Most of those measurements are loose, and the size of the change is unchecked.", "with_the_guest_in_its_lowest_form_on_or_just_under_either_face": {"form": "in place of Mo, 0.1 Å beyond the outermost plane of a face", "r²SCAN": {"site_without_the_guest": {"neighbours": "10 Mo at a mean 2.86 Å"}, "guest_to_neighbours_A": {"Mo": [2.77, 2.77, 2.79, 2.79, 2.8, 2.8, 3.12, 3.13, 3.13, 3.13]}, "largest_move_of_the_host_A": 0.06, "guest_Bader_charge_e": 0.59, "change_in_work_function_eV": -0.01, "segregation_energy_eV": -0.77}, "change_in_work_of_separation_eV_per_guest": {"r²SCAN": -0.8, "PBEsol": -0.84, "RPBE": -0.75}, "at_this_coverage": {"r²SCAN": {"J_m2": -0.15, "percent_of_the_clean_work": -2.8}}, "agreement": "The methods agree on the sign. In r²SCAN, PBEsol and RPBE it lowers the work of separation of the boundary. They span 0.09 eV, or 11% of the largest."}, "with_the_guest_left_where_that_cut_finds_it": "the same form"}, "structure": {"about": "The lowest form at the boundary, relaxed in r²SCAN, in Å, from the guest outwards. The boundary is normal to z.", "cell": [[7.718, 5.457, 0.0], [-7.718, 5.457, 0.0], [-1.294, -1.03, 29.101]], "atoms": "Al 0.00 0.00 0.00; Mo -1.33 -0.20 2.35; Mo 2.56 0.87 0.02; Mo -1.34 0.86 -2.20; Mo 1.27 -0.97 -2.22; Mo -0.03 2.74 0.02; Mo -0.03 -2.76 0.02; Mo -2.63 -1.00 0.09; Mo 1.25 -1.08 2.32; Mo 1.23 1.74 -2.15; Mo 1.24 1.64 2.29; Mo -2.58 1.72 0.08; Mo 2.50 -1.86 0.03; Mo -1.31 -1.86 -2.14; Mo -1.34 2.55 2.38; Mo -1.34 -2.93 2.38; Mo 2.52 3.59 0.02; Mo -1.32 3.59 -2.17; Mo 3.83 -0.05 -2.17; Mo -0.04 -0.06 -4.41; Mo -3.90 -0.06 -2.18; Mo 1.25 -3.70 -2.18; Mo 3.83 0.68 2.39; Mo -3.89 0.69 2.40; Mo -0.04 0.72 4.58; Mo 1.25 -3.81 2.32; Mo 3.83 -2.05 2.39; Mo -0.04 -2.02 4.58; Mo -3.90 -2.05 2.38; Mo 1.25 4.38 2.33; Mo -0.03 2.67 -4.40; Mo 3.82 2.68 -2.18; Mo 2.54 0.85 -4.41; Mo 1.25 4.50 -2.19; Mo -3.89 2.68 -2.17; Mo 5.11 -0.99 0.09; Mo -2.61 -0.98 -4.40; Mo -0.04 -2.79 -4.40; Mo 2.53 -0.19 4.58; Mo -5.19 0.86 0.03; Mo -2.61 -1.11 4.58; Mo 5.11 1.73 0.08; Mo -2.61 1.76 -4.39; Mo 2.54 -1.88 -4.40; Mo -2.60 1.62 4.58; Mo -0.03 3.44 4.58; Mo 2.53 2.53 4.57; Mo 2.53 -2.92 4.58; Mo 2.53 3.56 -4.39; Mo -2.61 -3.84 4.59; Mo -0.04 -4.74 4.58; Mo 6.39 0.85 -2.17; Mo 5.11 -0.97 -4.39; Mo -1.32 0.84 -6.63; Mo 6.39 -0.19 2.38; Mo 1.25 -0.98 -6.63; Mo -5.17 0.85 -4.40; Mo -5.18 -0.19 4.58; Mo -1.32 -0.18 6.80; Mo 5.11 -1.11 4.59; Mo -0.04 5.40 -4.40; Mo 5.12 1.77 -4.38; Mo 1.25 1.75 -6.63; Mo 1.25 -1.09 6.79; Mo -1.32 -1.89 -6.63; Mo 1.24 1.63 6.79; Mo -1.32 2.54 6.80; Mo -1.32 -2.91 6.80; Mo -1.32 3.57 -6.63; Mo 3.83 -0.07 -6.62; Mo -3.89 -0.07 -6.62; Mo 7.69 -0.01 0.02; Mo 1.25 -3.71 -6.62; Mo 3.82 0.72 6.80; Mo -3.90 0.72 6.80; Mo 1.25 -3.83 6.80; Mo 3.82 -2.01 6.80; Mo -3.90 -2.01 6.80; Mo 1.25 4.48 -6.63; Mo 3.83 2.66 -6.63; Mo -3.89 2.66 -6.64; Mo -0.03 -0.08 -8.86; Mo -0.04 0.73 9.04; Mo -0.03 2.65 -8.86; Mo 6.39 0.84 -6.63; Mo -0.04 -2.00 9.04; Mo 2.54 0.83 -8.86; Mo -2.60 -0.99 -8.87; Mo -0.03 -2.81 -8.86; Mo 6.40 -0.18 6.80; Mo 2.53 -0.18 9.03; Mo -2.60 1.74 -8.86; Mo 2.54 -1.90 -8.86; Mo -6.47 -1.10 6.79; Mo -2.61 -1.09 9.03; Mo -2.61 1.64 9.03; Mo -0.04 3.46 9.04; Mo 2.53 2.55 9.03; Mo 2.53 -2.91 9.03; Mo 2.54 3.56 -8.86; Mo -2.61 -3.81 9.03; Mo -0.04 -4.73 9.04; Mo 5.12 -0.99 -8.87; Mo -5.18 0.82 -8.87; Mo -0.03 5.38 -8.86; Mo 5.11 1.74 -8.86; Mo -5.18 -0.18 9.03; Mo 5.11 -1.09 9.03; Mo 1.26 -1.00 -11.08; Mo -1.32 0.82 -11.09; Mo 1.26 1.73 -11.07; Mo -1.32 -1.91 -11.09; Mo -1.32 -0.17 11.25; Mo 1.25 -1.08 11.25; Mo 1.25 1.65 11.26; Mo -1.32 2.55 11.25; Mo -1.32 -2.90 11.26; Mo -1.32 3.55 -11.09; Mo 3.83 -0.09 -11.09; Mo -3.89 -0.08 -11.09; Mo 1.26 -3.73 -11.07; Mo 3.82 0.74 11.24; Mo -3.90 0.74 11.24; Mo 1.25 -3.81 11.25; Mo 1.26 4.46 -11.08; Mo 3.83 2.64 -11.09; Mo 3.82 -1.99 11.24; Mo -3.89 2.64 -11.09; Mo -3.90 -1.99 11.24; Mo 6.40 0.82 -11.09; Mo 6.40 -0.17 11.25; Mo -6.47 -1.08 11.25; Mo -0.02 -0.09 -13.29; Mo -0.04 0.74 13.52; Mo 2.53 0.79 -13.28; Mo -0.02 2.64 -13.29; Mo -0.02 -2.82 -13.29; Mo -2.60 -0.99 -13.35; Mo 2.53 -1.94 -13.28; Mo -0.04 -1.99 13.52; Mo 2.55 -0.17 13.45; Mo -2.60 1.73 -13.35; Mo -2.62 -1.05 13.45; Mo -2.62 1.67 13.45; Mo 2.55 2.56 13.45; Mo -0.04 3.47 13.52; Mo 2.53 3.52 -13.28; Mo 2.55 -2.90 13.45; Mo -2.62 -3.78 13.45; Mo -5.18 0.79 -13.28; Mo -0.04 -4.72 13.52; Mo -0.02 5.37 -13.29; Mo 5.12 -0.99 -13.35; Mo 5.12 1.73 -13.35; Mo -5.17 -0.17 13.45; Mo 5.10 -1.05 13.45"}, "run_times": ["relaxations with the learned potential PET-MAD, which propose the guest's sites, 3 runs (128 to 156 atoms): 95 to 113 s each on 16 vCPUs (AMD EPYC).", "r²SCAN relaxation, 13 runs (128 to 156 atoms): 158 to 1,189 s each on 8 vCPUs (AMD EPYC, Intel Xeon).", "r²SCAN single point, with a search for lower electronic states, in the DFT code, 9 runs (128 to 156 atoms): 340 to 3,036 s each on 16 vCPUs (AMD EPYC, AMD EPYC 9755, Intel Xeon).", "r²SCAN single point, with a search for lower electronic states, in the DFT code, 2 runs (128 to 156 atoms): 37 to 82 s each on one H200.", "PBEsol stresses of the perfect crystal, for its lattice, in the DFT code (1 atoms): 5 s on 16 vCPUs (AMD EPYC).", "PBEsol single point, with a search for lower electronic states, in the DFT code, 3 runs (128 to 156 atoms): 144 to 765 s each on 16 vCPUs (AMD EPYC, Intel Xeon).", "RPBE stresses of the perfect crystal, for its lattice, in the DFT code (1 atoms): 4 s on 16 vCPUs (AMD EPYC).", "RPBE single point, with a search for lower electronic states, in the DFT code, 3 runs (128 to 156 atoms): 100 to 517 s each on 16 vCPUs (AMD EPYC).", "PBEsol single point, with a search for lower electronic states, in the DFT code, 2 runs (156 atoms): 25 to 29 s each on one H200.", "RPBE single point, with a search for lower electronic states, in the DFT code, 2 runs (156 atoms): 22 to 30 s each on one H200.", "r²SCAN relaxation (156 atoms): 14 s on one H200.", "r²SCAN relaxation, 2 runs (156 atoms): 351 to 812 s each on 16 vCPUs (Intel Xeon).", "r²SCAN single point, with a search for lower electronic states, in the DFT code, in which at least one calculation stopped for want of memory: 302 s on 16 vCPUs (Intel Xeon).", "r²SCAN single point, with a search for lower electronic states, in the DFT code (156 atoms): 1,053 s on 32 vCPUs (AMD EPYC).", "PBEsol single point, with a search for lower electronic states, in the DFT code (156 atoms): 37 s on one H100.", "RPBE single point, with a search for lower electronic states, in the DFT code (156 atoms): 39 s on one H100."]}